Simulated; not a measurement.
{"reaction": "Cu(dmap)2 + SiH4 → Cu(SiH3)(dmap) + Hdmap", "what": "Silylation in the gas: the SiH3 of SiH4 takes the place of dmap on Cu, and that leaves with its H.", "abbreviations": {"Hdmap": "1-dimethylamino-2-propanol, C5H13NO", "dmap": "1-dimethylamino-2-propoxide, C5H12NO"}, "about": "One reaction of two uncharged molecules in the gas. The first is a precursor for atomic layer or chemical vapour deposition, a fragment of one or the product of its earlier exchanges, and the other a co-reactant, etchant, by-product or radical that it may meet. Such reactions run where doses overlap, and are only analogues of those on a surface. The reaction was listed by rule, so the same pair may react faster in another way, and its molecules may never have been made. Each is taken as a monomer, though some, such as BH3 and many of Al's, dimerise. Formulas show which atoms are joined, and no multiple bonds.", "method": {"program": "PySCF 2.15.1, in Gaussian basis sets with density fitting. Elements beyond Kr have scalar-relativistic core potentials, and lighter ones no relativity.", "search": "The learned potential OrbMol-v2 searched each molecule's shapes, conformers and spins. It sought the path from random guesses with the bonds half made, and by drawing the free molecules together, and followed each saddle down on both sides. Isomers of one complex are taken to interconvert freely.", "structures": "The lowest few forms of each molecule and the lowest path's saddles were relaxed in ωB97X-D3(BJ), in def2-TZVP with def2-SVP on C and H. So were that path's intermediates, and the reactants' complex and the deepest one where the potential binds them by over 34 kJ/mol, in one whole spin. That functional also gave the harmonic vibrations (by finite differences), the dipoles, the Mayer bond orders and the Hirshfeld charges, whose free atoms are spherical, spin-restricted Hartree–Fock ones.", "energies": "Single points on those structures in def2-TZVPD, with no counterpoise correction. ωB97M-V is the main method, and each molecule has the spin that is lowest in it. Open shells are unrestricted, and so is a singlet saddle, pair's complex or molecule with a partly filled d shell, where ωB97X-D3(BJ) finds that lower. Those states were tested for stability only in that functional, from which the others start. The d⁰ molecules of Cr, Ru and Os were tested too, unless a doubt says otherwise, but are taken as open shells only where all four functionals prefer that by 8 kJ/mol or more, since exact exchange favours it. Other singlet molecules are restricted and untested. r²SCAN has no exact exchange, and usually puts barriers too low. Spin–orbit coupling is left out, but for the levels of free O, OH and halogen atoms, which are from separate first-order PBE0 runs in our DFT code.", "thermal_terms": "Ideal gases at 1 bar, of rigid rotors with unscaled harmonic vibrations, each in one conformer. The entropy of modes under about 100 cm⁻¹ is damped by Grimme's formula. All the methods share these terms.", "rates": "Transition-state theory from the free reactants over each saddle, with Eckart's tunnelling. That is in series with their meeting, as hard spheres 5 Å across, and with the products' parting, by detailed balance with such a meeting (or for a single product, with its falling apart at kT/h). They're forward rates, in the limit of high pressure, with any complex in a steady state. An error of 10 kJ/mol changes one eightfold at 300 °C. The shared entropies' error can be tenfold too, and isn't in the spread."}, "known_errors": ["Against measurements on small molecules, ωB97M-V missed three of our five marks. Its reaction enthalpies are off by 7 kJ/mol on average (8%) in 27 cases with no transition metal, which passed, and by 20 (24%) in 14 with one, which missed. Its 16 rates of abstraction are off threefold on average, which passed. Its 12 other rates are off twentyfold, and their changes between like cases by 106%, which missed. The worst are its only two of transition metals: Ti(NMe2)4 with NH3 is ten million times too slow, for no known reason, and Fe(CO)4 with H2, which changes spin, 20,000 times too fast. Its 20 activation energies are off by 7 kJ/mol (42%), which missed. In that order CCSD(T), which lacks that Ti case, is off by 6%, 16%, elevenfold, eightfold and 21%. Four more cases have no calculated rate. Nearly all the rates are of silanes and germanes, and none is of Mo, W, Ru, Rh or Ir, nor of an exchange between centres, a silylation, an addition to an oxo or a transfer of O.", "In 47 random cases with a rate, most of them small, a separate search from other random starts gave one over ten times higher in 1 (2%), by 300,000 times, and over ten times lower in 2.", "DFT refines only the potential's lowest saddle for a stage, unless that fails. "], "molecules": {"Cu(dmap)2": {"spin": "doublet", "reacting_bonds": ["Cu–O 1.88 Å, order 0.75; summed over that group's 2 donor atoms, 1.17"], "charges_e": ["Cu +0.57"], "dipole_D": 0.18, "symmetry_number": 2}, "SiH4": {"spin": "singlet", "reacting_bonds": ["H–Si 1.48 Å, order 0.96"], "dipole_D": 0.0, "symmetry_number": 12}, "Cu(SiH3)(dmap)": {"spin": "doublet", "reacting_bonds": ["Cu–Si 2.31 Å, order 0.94"], "charges_e": ["Cu +0.47"], "dipole_D": 4.93, "symmetry_number": 1}, "Hdmap": {"spin": "singlet", "reacting_bonds": ["H–O 0.97 Å, order 0.96"], "dipole_D": 2.67, "symmetry_number": 1}}, "reaction_enthalpy_at_298_K_kJ_mol": {"ωB97M-V": 113.7, "PW6B95-D3(BJ)": 107.4, "PBE0-D3(BJ)": 97.7, "r²SCAN-D4": 109.5, "range": "16.0 kJ/mol, 15% of their mean size", "signs": "agree"}, "of_which_zero_point_kJ_mol": 7.5, "reaction_entropy_at_298_K_J_mol_K": 75.2, "ωB97M-V_reaction_free_energy_at_1_bar_kJ_mol": {"100 °C": 85.5, "200 °C": 77.8, "300 °C": 69.9, "400 °C": 62.1}, "paths": [{"whole_spin": "doublet", "tries": 192, "path": "The lowest found. A lower one may exist.", "stages": [{"saddle_between": "the reactants' complex and the products' complex, by descents on the potential, whose saddle is like this one", "imaginary_mode_cm-1": "581i", "enthalpy_over_the_free_reactants_at_298_K_kJ_mol": {"ωB97M-V": 92.3, "PW6B95-D3(BJ)": 86.3, "PBE0-D3(BJ)": 74.0, "r²SCAN-D4": 82.1, "range": "18.3 kJ/mol, 22% of their mean size", "signs": "agree"}, "of_which_zero_point_kJ_mol": -1.6, "entropy_at_298_K_J_mol_K": -141.0, "parting": ["Cu–O 2.02 Å, order 0.47; summed over that group's 2 donor atoms, 0.91", "H–Si 1.96 Å, order 0.56"], "forming": ["Cu–Si 3.08 Å, order 0.14", "H–O 1.16 Å, order 0.47"], "charge_on_the_first_reactants_atoms_e": 0.37, "spin_on_them": 1.0, "structure_Å": "Cu 0.00 0.00 0.00; C -0.59 0.63 -3.92; H 0.08 0.74 -4.79; H -0.93 1.63 -3.60; H -1.47 0.05 -4.24; C 0.09 -0.09 -2.76; H 0.42 -1.08 -3.13; O -0.78 -0.23 -1.68; C 1.33 0.69 -2.31; H 1.06 1.75 -2.18; H 2.16 0.62 -3.04; N 1.78 0.21 -0.98; C 2.34 -1.15 -1.04; H 2.59 -1.47 -0.02; H 1.59 -1.84 -1.46; H 3.25 -1.18 -1.67; C 2.75 1.13 -0.38; H 2.33 2.14 -0.33; H 2.98 0.80 0.64; H 3.68 1.15 -0.98; C 0.27 -0.42 4.18; H 0.19 0.66 4.36; H 1.30 -0.73 4.39; H -0.40 -0.94 4.89; C -0.09 -0.75 2.74; H 0.01 -1.85 2.59; O 0.82 -0.13 1.84; C -1.52 -0.32 2.40; H -1.63 0.74 2.66; H -2.26 -0.90 2.97; N -1.77 -0.45 0.95; C -2.10 -1.84 0.57; H -1.31 -2.52 0.91; H -3.06 -2.15 1.02; H -2.16 -1.89 -0.52; C -2.82 0.46 0.49; H -3.79 0.22 0.96; H -2.54 1.50 0.74; H -2.90 0.38 -0.60; Si 0.11 2.81 1.27; H 0.65 1.02 1.85; H 1.12 3.93 1.30; H -1.11 3.42 1.92; H -0.31 2.83 -0.19"}], "lowest_complexes_found": [{"what": "the products' complex", "enthalpy_over_the_free_reactants_at_298_K_kJ_mol": {"ωB97M-V": 18.8, "PW6B95-D3(BJ)": 16.4, "PBE0-D3(BJ)": 13.0, "r²SCAN-D4": 21.3, "range": "8.3 kJ/mol, 48% of their mean size", "signs": "agree"}, "entropy_at_298_K_J_mol_K": -138.4, "parting": ["Cu–N 2.17 Å, order 0.30; summed over that group's 2 donor atoms, 0.37", "H–Si 2.79 Å, order 0.04"], "forming": ["Cu–Si 2.35 Å, order 0.90", "H–O 0.97 Å, order 0.94"], "charge_on_the_first_reactants_atoms_e": 0.19, "spin_on_them": 0.84}]}], "rates": {"°C": [100, 200, 300, 400], "log10_rate_constant_cm3_per_molecule_and_s": {"ωB97M-V": [-26.7, -23.8, -21.9, -20.5], "PW6B95-D3(BJ)": [-25.9, -23.1, -21.3, -20.0], "PBE0-D3(BJ)": [-24.2, -21.8, -20.2, -19.0], "r²SCAN-D4": [-25.3, -22.7, -20.9, -19.7], "range": [2.5, 2.0, 1.7, 1.5]}, "ωB97M-V_log10_chance_per_collision": [-17.3, -14.5, -12.6, -11.2], "ωB97M-V_limited_at_300_°C_by": "a saddle", "ωB97M-V_tunnelling_factor_at_the_highest_saddle": [1.0, 1.0, 1.0, 1.0]}, "run_times": ["search over shapes, conformers and spins, with the learned potential OrbMol-v2 (39 atoms): 197 s on 16 vCPUs (AMD EPYC).", "ωB97X-D3(BJ) relaxations and vibrations, and single points in four functionals, in PySCF (39 atoms): 6,426 s on 32 vCPUs (AMD EPYC).", "search over shapes, conformers and spins, with the learned potential OrbMol-v2, 3 runs (5 to 24 atoms): 13 to 74 s each on 4 vCPUs (AMD EPYC, Intel Xeon).", "ωB97X-D3(BJ) relaxations and vibrations, and single points in four functionals, in PySCF (5 atoms): 24 s on 4 vCPUs (AMD EPYC).", "ωB97X-D3(BJ) relaxations and vibrations, and single points in four functionals, in PySCF, 2 runs (20 to 24 atoms): 757 to 3,649 s each on 8 vCPUs (AMD EPYC).", "search for a reaction's path, with the learned potential OrbMol-v2 (44 atoms): 2,150 s on 16 vCPUs (Intel Xeon).", "ωB97X-D3(BJ) saddle search and vibrations, and single points in four functionals, in PySCF (44 atoms): 15,720 s on 32 vCPUs (AMD EPYC).", "ωB97X-D3(BJ) relaxation of a complex, its vibrations, and single points in four functionals, in PySCF (44 atoms): 12,537 s on 32 vCPUs (AMD EPYC).", "search for a reaction's path, with the learned potential OrbMol-v2 (44 atoms): 2,737 s on 32 vCPUs (AMD EPYC)."]}